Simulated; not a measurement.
{"material": "R-3c TeO₃(01-12) on R-3m GaGeTe(0001)", "family": "junctions of semiconductors and insulators", "design": {"substrate": "GaGeTe", "film": "TeO3", "fit": 1}, "method": "One abrupt interface between two stoichiometric slabs in vacuum, at 0 K, with the film strained to the substrate. Indices are on the axes of each space group's standard setting. Each crystal was relaxed beforehand in r²SCAN+rVV10 in VASP. The learned potential PET-MAD ranked its faces and endings, and with D3 chose the arrangement, and but for magnetic metals and some other magnets set the film's thinning and inner displacements and each slab's far face, which DFT holds as they are. r²SCAN+rVV10 in our DFT code (PAW, 480 eV, dipole correction) relaxed up to 6 Å on each side of the interface, and the same atoms of each slab alone, for up to three pairs of endings. The values are those of the pair with the highest work of separation less the cost of its two cuts, which is the potential's less what the bare slabs gain in DFT. Band edges are those of the unstrained bulk crystals in HSE06, plus any spin–orbit shift from r²SCAN in VASP, lined up by the atoms' potentials in each slab's middle, and followed to the interface along any field there.", "check_against_measurements": {"summary": "The valence offsets were compared with published measurements on 103 pairs, whatever face was measured, and the conduction offsets on 40, many of them derived from measured gaps. They were 0.91 and 0.93 eV off (root mean square). Half of the valence offsets were within 0.38 eV, but 19 missed by over 1 eV, and the worst by 3.9 eV. Sorted afterwards, those with a face that is said to be made neutral by a partly filled plane, or with a warning of a field, did no better than predicting no change, and those with a gap of over 6 eV were about 1.2 eV off. The work and the dipole are unchecked. About a fifth of the library was added after this comparison: most of its magnets, ordered alloys and semimetals, every crystal of over 24 atoms, and those with Pr, Nd or a noble gas.", "properties": {"valence offset": {"bar": "missed, with a mean error in a change of 0.92 eV, against a bar of 0.35 and 1.76 for predicting no change", "least_change_taken_as_resolved": "0.95 eV"}, "conduction offset": {"bar": "missed, with a mean error in a change of 0.70 eV, against a bar of 0.35 and 1.42 for predicting no change", "least_change_taken_as_resolved": "0.95 eV"}}}, "known_limit": "Our DFT code often warns that a k-mesh, which is shifted off Γ, lacks the crystal's symmetry. For 107 bulk crystals with that warning, the HSE06 gaps were within 0.1 eV of VASP's. Its effect on the slabs is untested.", "warnings": ["Spin–orbit coupling may close or invert GaGeTe's gap, which these edges don't allow for, so they may be out by a few tenths of an eV.", "Nothing tests how far the two crystals would react in time, or whether this interface could be grown. Other faces, endings or oxygen contents can give very different values."], "caution": "Some of these results are doubtful; see the notes after them.", "substrate": {"formula": "GaGeTe", "space_group": "R-3m", "lattice_lengths_A": [4.054, 4.054, 35.182], "face": "(0001)", "cells_in_the_ending": 1, "outer_planes_before_relaxing": "Te, Ga at 1.3 Å", "on_the_relaxed_bare_face": "each element's outermost atom lies at a depth of 0.0 Å for Te, 1.3 Å for Ga and 3.7 Å for Ge", "hse06_gap_eV": 0.8, "r2scan_rvv10_gap_without_spin_orbit_coupling_eV": 0.51, "spin_orbit_coupling_included": true, "bare_ionisation_energy_eV": 4.62, "bare_electron_affinity_eV": 3.82}, "film": {"formula": "TeO3", "space_group": "R-3c", "lattice_lengths_A": [4.883, 4.883, 13.041], "face": "(01-12)", "cells_in_the_ending": 1, "outer_planes_before_relaxing": "O, O₂ at 1.3 Å, Te₂ at 1.8 Å, O₂ at 2.3 Å (the cut goes through a plane of O₂, and leaves it partly filled, with O)", "on_the_relaxed_bare_face": "each element's outermost atom lies at a depth of 0.0 Å for O and 1.6 Å for Te", "note": "The lattice lengths are the unstrained crystal's, and the bare levels the strained film's.", "hse06_gap_eV": 3.15, "r2scan_rvv10_gap_without_spin_orbit_coupling_eV": 2.13, "spin_orbit_coupling_included": true, "bare_ionisation_energy_eV": 11.23, "bare_electron_affinity_eV": 8.08}, "fit": "4 cells of TeO₃(01-12) on 7 of GaGeTe(0001), with [4-3-11] along [41-50], in 99.6 Å² and 276 atoms; the film is strained by +3.5% and −4.9% in the plane and −0.8% along its normal", "values": {"valence_offset_eV": -2.77, "conduction_offset_eV": -0.42, "work_of_separation_J_per_m2": 0.79, "shortest_distance_across_A": 1.96, "interface_dipole_eV": 3.84, "alignment": "staggered (type II), with the lower conduction edge in TeO₃ and the higher valence edge in GaGeTe"}, "standard_errors": {}, "definitions": {"valence_offset_eV": "The film's valence edge less the substrate's.", "conduction_offset_eV": "The film's conduction edge less the substrate's.", "work_of_separation_J_per_m2": "The energy to part the interface into two relaxed slabs, with the film still strained.", "shortest_distance_across_A": "The shortest distance between an atom of the substrate and one of the film.", "interface_dipole_eV": "How far joining raises the film's levels against the substrate's, from where a common vacuum level puts them."}, "search": ["the learned potential PET-MAD, with D3's dispersion, relaxed 32 placings, and has a work of separation of 0.83 J/m² for this one", "GaGeTe ends, before relaxing and in one cell of its face, in Te, Ga at 1.3 Å", "TeO₃ ends, before relaxing and in one cell of its face, in O, O₂ at 1.3 Å, Te₂ at 1.8 Å, O₂ at 2.3 Å (the cut goes through a plane of O₂, and leaves it partly filled, with O)"], "other_endings": [], "bonding": "shortest distance across 1.96 Å (O–Te, the film's atom first); contacts within 1.17 times their covalent radii and 0.7 Å of both atoms' shortest: O–Te 2.0 per nm² at 1.96–1.97 Å", "structure": {"cell_A": [[-2.027, 10.532, 0.0], [-8.108, -7.022, 0.0], [0.0, 0.0, 56.0]], "symbols": "Te Ga Ge Ge Ga Te Te Ga Ge Ge Ga Te Te Ga Ge Ge Ga Te Te Ga Ge Ge Ga Te Te Ga Ge Ge Ga Te Te Ga Ge Ge Ga Te Te Ga Ge Ge Ga Te Te Ga Ge Ge Ga Te Te Ga Ge Ge Ga Te Te Ga Ge Ge Ga Te Te Ga Ge Ge Ga Te Te Ga Ge Ge Ga Te Te Ga Ge Ge Ga Te Te Ga Ge Ge Ga Te O O O Te Te O O O O O O Te Te O O O O O O Te Te O O O O O O Te Te O O O O O O Te Te O O O O O O Te Te O O O O O O Te Te O O O O O O Te Te O O O O O O Te Te O O O O O O Te Te O O O O O O Te Te O O O O O O Te Te O O O O O O Te Te O O O O O O Te Te O O O O O O Te Te O O O O O O Te Te O O O O O O Te Te O O O O O O Te Te O O O O O O Te Te O O O O O O Te Te O O O O O O Te Te O O O O O O Te Te O O O O O O Te Te O O O O O O Te Te O O O", "substrate_atoms": 84, "positions_from_the_learned_potential_A": [[-6.07, -3.51, 6.63], [-4.05, -2.34, 7.89], [-4.05, -2.34, 10.31], [-6.08, -1.17, 11.12], [-6.08, -1.17, 13.55], [-4.05, -0.0, 14.81], [-6.08, -1.17, 18.37], [-8.11, 0.0, 19.63], [-4.05, -0.0, 22.06], [-4.06, -2.36, 22.87], [-4.23, -2.15, 25.29], [-6.12, -1.06, 26.71], [-8.1, 0.0, 6.63], [-6.07, 1.17, 7.89], [-6.08, 1.17, 10.31], [-8.11, 2.34, 11.12], [-8.11, 2.34, 13.55], [-6.08, 3.51, 14.81], [-8.11, 2.34, 18.37], [-10.13, 3.51, 19.63], [-6.08, 3.51, 22.06], [-6.07, 1.16, 22.9], [-6.08, 1.25, 25.36], [-8.12, 2.43, 26.46], [-4.05, 0.0, 6.63], [-2.02, 1.17, 7.89], [-2.03, 1.17, 10.31], [-4.05, 2.34, 11.12], [-4.05, 2.34, 13.55], [-2.03, 3.51, 14.81], [-4.05, 2.34, 18.37], [-6.08, 3.51, 19.63], [-2.03, 3.51, 22.06], [-2.03, 1.17, 22.92], [-1.99, 1.36, 25.38], [-4.07, 2.43, 26.59], [-6.07, 3.51, 6.63], [-4.05, 4.68, 7.89], [-4.05, 4.68, 10.31], [-6.08, 5.85, 11.12], [-6.08, 5.85, 13.55], [-4.05, 7.02, 14.81], [-6.08, 5.85, 18.37], [-6.08, -3.51, 19.63], [-4.05, 7.02, 22.06], [-4.06, 4.68, 22.86], [-3.91, 4.71, 25.29], [-6.1, 5.8, 26.34], [-10.13, 3.51, 6.63], [-8.1, 4.68, 7.89], [-8.11, 4.68, 10.31], [-8.11, -4.68, 11.12], [-8.11, -4.68, 13.55], [-6.08, -3.51, 14.81], [-8.11, -4.68, 18.37], [-2.03, 3.51, 19.63], [-6.08, -3.51, 22.06], [-8.11, 4.69, 22.77], [-8.16, 4.66, 25.15], [-8.05, -4.63, 26.64], [-2.02, 3.51, 6.63], [-8.1, -2.34, 7.89], [-8.11, -2.34, 10.31], [-2.03, 5.85, 11.12], [-2.03, 5.85, 13.55], [-8.11, -0.0, 14.81], [-2.03, 5.85, 18.37], [-4.05, 7.02, 19.63], [-8.11, -0.0, 22.06], [-8.1, -2.34, 22.92], [-8.05, -2.3, 25.39], [-1.98, 5.9, 26.56], [-4.05, 7.02, 6.63], [-2.02, 8.19, 7.89], [-2.03, 8.19, 10.31], [-2.03, -1.17, 11.12], [-2.03, -1.17, 13.55], [-0.0, -0.0, 14.81], [-2.03, -1.17, 18.37], [-4.05, 0.0, 19.63], [-0.0, -0.0, 22.06], [-2.04, 8.2, 22.86], [-1.87, 8.12, 25.28], [-2.05, -1.15, 26.36], [-0.84, 1.61, 49.37], [-2.53, -0.21, 48.11], [-9.87, 3.04, 48.25], [-1.01, 0.98, 47.69], [-5.8, -4.69, 47.35], [-7.63, -5.02, 46.93], [-7.49, 4.0, 47.07], [-8.95, 2.14, 45.66], [-1.1, 0.26, 45.83], [-6.97, -5.94, 44.51], [-1.17, 2.66, 44.55], [-7.55, 5.7, 43.92], [-0.71, 0.88, 44.0], [-7.63, 2.45, 43.44], [-2.29, 9.62, 43.41], [-0.36, 1.55, 42.19], [-7.59, 4.93, 42.19], [-1.85, -0.36, 40.93], [-9.21, 3.02, 40.95], [-0.42, 0.78, 40.43], [-7.26, 5.61, 40.43], [-7.09, -5.11, 39.92], [-1.76, 2.06, 39.89], [-8.44, 1.89, 38.67], [-0.47, 0.01, 38.67], [-8.41, 4.37, 37.41], [-0.57, 2.48, 37.43], [-6.98, 5.51, 36.91], [-0.13, 0.68, 36.91], [-1.99, 0.5, 36.4], [-9.83, 2.4, 36.37], [-7.9, -5.67, 35.15], [-7.03, 4.74, 35.15], [-1.28, -0.55, 33.89], [-8.65, 2.82, 33.91], [-7.95, -6.42, 33.35], [-6.68, 5.41, 33.38], [-6.48, -5.31, 32.81], [-1.18, 1.88, 32.81], [-7.77, 1.65, 31.55], [-10.04, 3.4, 31.52], [-7.68, 4.14, 30.36], [-8.14, -4.7, 30.42], [-6.34, 5.32, 29.82], [-7.59, -6.51, 29.74], [-1.42, 0.24, 29.12], [-9.25, 2.1, 29.28], [-1.47, 2.89, 28.0], [-4.39, 7.76, 49.37], [-6.08, 5.94, 48.11], [-3.28, 5.67, 48.25], [-4.55, 7.13, 47.69], [-9.35, 1.45, 47.35], [-3.07, 8.15, 46.93], [-9.02, -0.39, 47.07], [-2.36, 4.77, 45.66], [-4.65, 6.4, 45.83], [-2.4, 7.22, 44.51], [-2.69, -1.72, 44.55], [-9.07, 1.31, 43.92], [-4.26, 7.02, 44.0], [-1.04, 5.09, 43.44], [-3.81, 5.23, 43.41], [-3.91, 7.7, 42.19], [-9.11, 0.55, 42.19], [-5.4, 5.79, 40.93], [-2.63, 5.65, 40.95], [-3.97, 6.93, 40.43], [-8.78, 1.22, 40.43], [-2.53, 8.06, 39.92], [-3.28, -2.32, 39.89], [-1.85, 4.53, 38.67], [-4.02, 6.15, 38.67], [-1.82, 7.01, 37.41], [-4.12, 8.62, 37.43], [-8.5, 1.13, 36.91], [-3.68, 6.83, 36.91], [-5.54, 6.65, 36.4], [-3.25, 5.04, 36.37], [-3.34, 7.5, 35.15], [-8.55, 0.35, 35.15], [-4.83, 5.59, 33.89], [-2.06, 5.45, 33.91], [-3.39, 6.74, 33.36], [-8.2, 1.03, 33.36], [-1.94, 7.87, 32.82], [-4.74, 8.03, 32.82], [-1.29, 4.31, 31.59], [-3.49, 6.01, 31.55], [-9.25, -0.31, 30.53], [-3.6, 8.47, 30.51], [-7.93, 0.82, 29.79], [-3.0, 6.71, 29.82], [-4.94, 6.39, 29.16], [-2.6, 4.8, 29.24], [-2.95, -1.67, 28.02], [-7.43, -1.02, 49.37], [-1.01, 4.18, 48.11], [-6.32, -3.11, 48.25], [-7.59, -1.65, 47.69], [-4.28, -0.3, 47.35], [-6.11, -0.63, 46.93], [-3.95, -2.15, 47.07], [-5.4, -4.0, 45.66], [-7.69, -2.38, 45.83], [-5.45, -1.55, 44.51], [-7.76, 0.03, 44.55], [-4.0, -0.45, 43.92], [-7.3, -1.76, 44.0], [-6.11, 6.84, 43.44], [-6.85, -3.54, 43.41], [-6.95, -1.08, 42.19], [-4.05, -1.21, 42.19], [-8.44, -2.99, 40.93], [-5.67, -3.13, 40.95], [-7.01, -1.85, 40.43], [-3.71, -0.53, 40.43], [-5.57, -0.72, 39.92], [-8.34, -0.57, 39.89], [-6.92, 6.28, 38.67], [-7.06, -2.62, 38.67], [-4.86, -1.77, 37.41], [-7.16, -0.15, 37.43], [-3.43, -0.63, 36.91], [-6.72, -1.95, 36.91], [-8.58, -2.13, 36.4], [-6.29, -3.74, 36.37], [-6.38, -1.28, 35.15], [-3.48, -1.41, 35.15], [-7.87, -3.18, 33.89], [-5.1, -3.32, 33.91], [-6.44, -2.04, 33.42], [-3.14, -0.73, 33.39], [-4.98, -0.95, 32.8], [-7.73, -0.76, 32.79], [-6.27, 6.08, 31.58], [-6.55, -2.88, 31.64], [-4.29, -1.98, 30.25], [-6.46, -0.39, 30.32], [-2.8, -0.82, 29.85], [-6.17, -2.23, 29.95], [-7.91, -2.38, 29.16], [-5.69, -3.9, 29.14], [-7.98, 0.16, 28.03], [-5.91, 3.37, 49.37], [-7.6, 1.55, 48.11], [-4.8, 1.28, 48.25], [-6.07, 2.74, 47.69], [-2.76, 4.08, 47.35], [-4.59, 3.76, 46.93], [-2.43, 2.24, 47.07], [-3.88, 0.38, 45.66], [-6.17, 2.01, 45.83], [-3.92, 2.84, 44.51], [-6.24, 4.42, 44.55], [-2.48, 3.94, 43.92], [-5.78, 2.63, 44.0], [-2.56, 0.7, 43.44], [-5.33, 0.85, 43.41], [-5.43, 3.31, 42.19], [-2.53, 3.18, 42.19], [-6.92, 1.4, 40.93], [-4.15, 1.26, 40.95], [-5.49, 2.54, 40.43], [-2.19, 3.85, 40.43], [-4.05, 3.67, 39.92], [-6.82, 3.82, 39.89], [-3.37, 0.14, 38.67], [-5.54, 1.76, 38.67], [-3.34, 2.62, 37.41], [-5.64, 4.23, 37.43], [-1.91, 3.76, 36.91], [-5.2, 2.44, 36.91], [-7.06, 2.26, 36.4], [-4.77, 0.65, 36.37], [-4.86, 3.11, 35.15], [-1.96, 2.98, 35.15], [-6.35, 1.2, 33.89], [-3.58, 1.06, 33.91], [-4.92, 2.35, 33.42], [-1.62, 3.66, 33.38], [-3.47, 3.44, 32.8], [-6.2, 3.64, 32.77], [-2.84, -0.02, 31.59], [-5.07, 1.51, 31.65], [-2.8, 2.35, 30.33], [-4.94, 3.99, 30.18], [-1.34, 3.53, 29.83], [-4.65, 2.13, 29.96], [-6.37, 1.96, 29.14], [-4.16, 0.46, 29.13], [-6.53, 4.66, 27.91]], "relaxed_positions_A": [[-6.07, -3.51, 6.63], [-4.05, -2.34, 7.89], [-4.05, -2.34, 10.31], [-6.08, -1.17, 11.12], [-6.08, -1.17, 13.55], [-4.05, 0.0, 14.81], [-6.08, -1.17, 18.37], [-8.11, 0.0, 19.63], [-4.05, 0.0, 22.06], [-4.06, -2.37, 22.84], [-4.22, -2.19, 25.29], [-6.09, -1.08, 26.7], [-8.1, 0.0, 6.63], [-6.07, 1.17, 7.89], [-6.08, 1.17, 10.31], [-8.11, 2.34, 11.12], [-8.11, 2.34, 13.55], [-6.08, 3.51, 14.81], [-8.11, 2.34, 18.37], [-10.13, 3.51, 19.63], [-6.08, 3.51, 22.06], [-6.07, 1.16, 22.89], [-6.03, 1.25, 25.34], [-8.08, 2.42, 26.46], [-4.05, 0.0, 6.63], [-2.02, 1.17, 7.89], [-2.03, 1.17, 10.31], [-4.05, 2.34, 11.12], [-4.05, 2.34, 13.55], [-2.03, 3.51, 14.81], [-4.05, 2.34, 18.37], [-6.08, 3.51, 19.63], [-2.03, 3.51, 22.06], [-2.02, 1.16, 22.91], [-1.95, 1.34, 25.4], [-4.02, 2.42, 26.63], [-6.07, 3.51, 6.63], [-4.05, 4.68, 7.89], [-4.05, 4.68, 10.31], [-6.08, 5.85, 11.12], [-6.08, 5.85, 13.55], [-4.05, 7.02, 14.81], [-6.08, 5.85, 18.37], [-6.08, -3.51, 19.63], [-4.05, 7.02, 22.06], [-4.06, 4.68, 22.85], [-3.84, 4.67, 25.29], [-6.08, 5.74, 26.29], [-10.13, 3.51, 6.63], [-8.1, 4.68, 7.89], [-8.11, 4.68, 10.31], [-8.11, -4.68, 11.12], [-8.11, -4.68, 13.55], [-6.08, -3.51, 14.81], [-8.11, -4.68, 18.37], [-2.03, 3.51, 19.63], [-6.08, -3.51, 22.06], [-8.09, 4.68, 22.73], [-8.19, 4.62, 25.08], [-7.93, -4.68, 26.56], [-2.02, 3.51, 6.63], [-8.1, -2.34, 7.89], [-8.11, -2.34, 10.31], [-2.03, 5.85, 11.12], [-2.03, 5.85, 13.55], [-8.11, 0.0, 14.81], [-2.03, 5.85, 18.37], [-4.05, 7.02, 19.63], [-8.11, 0.0, 22.06], [-8.09, -2.34, 22.89], [-8.0, -2.35, 25.33], [-1.9, 5.82, 26.59], [-4.05, 7.02, 6.63], [-2.02, 8.19, 7.89], [-2.03, 8.19, 10.31], [-2.03, -1.17, 11.12], [-2.03, -1.17, 13.55], [0.0, 0.0, 14.81], [-2.03, -1.17, 18.37], [-4.05, 0.0, 19.63], [0.0, 0.0, 22.06], [-2.05, 8.21, 22.85], [-1.8, 8.04, 25.27], [-2.04, -1.19, 26.42], [-0.91, 1.68, 49.38], [-2.6, -0.14, 48.12], [-9.94, 3.1, 48.25], [-1.08, 1.05, 47.7], [-5.87, -4.62, 47.35], [-7.7, -4.95, 46.94], [-7.56, 4.06, 47.07], [-9.02, 2.21, 45.67], [-1.17, 0.32, 45.84], [-7.04, -5.87, 44.51], [-1.24, 2.73, 44.56], [-7.62, 5.76, 43.93], [-0.78, 0.94, 44.01], [-7.7, 2.52, 43.45], [-2.36, 9.69, 43.41], [-0.43, 1.62, 42.19], [-7.66, 5.0, 42.19], [-1.92, -0.29, 40.94], [-9.28, 3.08, 40.96], [-0.49, 0.85, 40.43], [-7.33, 5.68, 40.43], [-7.16, -5.04, 39.93], [-1.83, 2.13, 39.89], [-8.51, 1.96, 38.67], [-0.54, 0.08, 38.67], [-8.48, 4.44, 37.42], [-0.64, 2.55, 37.44], [-7.05, 5.58, 36.91], [-0.2, 0.75, 36.91], [-2.06, 0.57, 36.41], [-9.9, 2.47, 36.37], [-7.97, -5.6, 35.15], [-7.1, 4.81, 35.15], [-1.35, -0.48, 33.9], [-8.72, 2.89, 33.92], [-8.02, -6.36, 33.35], [-6.74, 5.49, 33.38], [-6.54, -5.25, 32.84], [-1.25, 1.95, 32.86], [-7.83, 1.7, 31.59], [-10.09, 3.49, 31.54], [-7.74, 4.23, 30.37], [-8.27, -4.65, 30.47], [-6.4, 5.39, 29.82], [-7.66, -6.41, 29.74], [-1.5, 0.27, 29.15], [-9.29, 2.17, 29.34], [-1.64, 2.99, 28.07], [-4.46, 7.82, 49.38], [-6.15, 6.0, 48.12], [-3.35, 5.74, 48.25], [-4.62, 7.19, 47.7], [-9.42, 1.52, 47.35], [-3.14, 8.21, 46.94], [-9.08, -0.32, 47.07], [-2.43, 4.84, 45.67], [-4.72, 6.47, 45.84], [-2.47, 7.29, 44.51], [-2.76, -1.66, 44.56], [-9.14, 1.38, 43.93], [-4.33, 7.09, 44.01], [-1.11, 5.15, 43.45], [-3.88, 5.3, 43.41], [-3.98, 7.76, 42.19], [-9.18, 0.61, 42.19], [-5.47, 5.86, 40.94], [-2.7, 5.72, 40.96], [-4.04, 7.0, 40.43], [-8.85, 1.29, 40.43], [-2.6, 8.13, 39.93], [-3.35, -2.26, 39.89], [-1.92, 4.59, 38.67], [-4.09, 6.22, 38.67], [-1.89, 7.07, 37.42], [-4.19, 8.69, 37.44], [-8.57, 1.19, 36.91], [-3.75, 6.9, 36.91], [-5.61, 6.71, 36.41], [-3.32, 5.11, 36.37], [-3.41, 7.57, 35.15], [-8.62, 0.42, 35.15], [-4.9, 5.66, 33.9], [-2.13, 5.52, 33.92], [-3.46, 6.81, 33.36], [-8.27, 1.1, 33.37], [-2.0, 7.94, 32.87], [-4.81, 8.1, 32.88], [-1.36, 4.36, 31.61], [-3.54, 6.13, 31.57], [-9.3, -0.24, 30.57], [-3.74, 8.53, 30.57], [-7.99, 0.88, 29.81], [-3.03, 6.81, 29.81], [-5.0, 6.44, 29.2], [-2.69, 4.91, 29.36], [-3.05, -1.58, 28.05], [-7.5, -0.95, 49.38], [-1.08, 4.25, 48.12], [-6.39, -3.04, 48.25], [-7.66, -1.58, 47.7], [-4.35, -0.24, 47.35], [-6.18, -0.56, 46.94], [-4.02, -2.08, 47.07], [-5.47, -3.94, 45.67], [-7.76, -2.31, 45.84], [-5.52, -1.48, 44.51], [-7.83, 0.1, 44.56], [-4.07, -0.38, 43.93], [-7.37, -1.69, 44.01], [-6.18, 6.91, 43.45], [-6.92, -3.47, 43.41], [-7.02, -1.01, 42.19], [-4.12, -1.14, 42.19], [-8.51, -2.92, 40.94], [-5.74, -3.06, 40.96], [-7.08, -1.78, 40.43], [-3.78, -0.47, 40.43], [-5.64, -0.65, 39.93], [-8.41, -0.5, 39.89], [-6.99, 6.35, 38.67], [-7.13, -2.56, 38.67], [-4.93, -1.7, 37.42], [-7.23, -0.09, 37.44], [-3.5, -0.56, 36.91], [-6.79, -1.88, 36.91], [-8.65, -2.06, 36.41], [-6.36, -3.67, 36.37], [-6.45, -1.21, 35.15], [-3.55, -1.34, 35.15], [-7.94, -3.12, 33.9], [-5.17, -3.26, 33.92], [-6.5, -1.98, 33.42], [-3.21, -0.66, 33.39], [-5.05, -0.9, 32.84], [-7.79, -0.69, 32.84], [-6.33, 6.13, 31.6], [-6.61, -2.79, 31.67], [-4.39, -1.9, 30.25], [-6.54, -0.34, 30.35], [-2.88, -0.76, 29.87], [-6.26, -2.16, 29.96], [-7.98, -2.33, 29.2], [-5.76, -3.83, 29.18], [-8.04, 0.2, 28.09], [-5.98, 3.44, 49.38], [-7.67, 1.62, 48.12], [-4.87, 1.35, 48.25], [-6.14, 2.81, 47.7], [-2.83, 4.15, 47.35], [-4.66, 3.83, 46.94], [-2.5, 2.31, 47.07], [-3.95, 0.45, 45.67], [-6.24, 2.08, 45.84], [-3.99, 2.9, 44.51], [-6.31, 4.49, 44.56], [-2.55, 4.01, 43.93], [-5.85, 2.7, 44.01], [-2.63, 0.77, 43.45], [-5.4, 0.91, 43.41], [-5.5, 3.38, 42.19], [-2.6, 3.25, 42.19], [-6.99, 1.47, 40.94], [-4.22, 1.33, 40.96], [-5.56, 2.61, 40.43], [-2.26, 3.92, 40.43], [-4.12, 3.74, 39.93], [-6.89, 3.89, 39.89], [-3.44, 0.21, 38.67], [-5.61, 1.83, 38.67], [-3.41, 2.69, 37.42], [-5.71, 4.3, 37.44], [-1.98, 3.83, 36.91], [-5.27, 2.51, 36.91], [-7.13, 2.33, 36.41], [-4.84, 0.72, 36.37], [-4.93, 3.18, 35.15], [-2.03, 3.05, 35.15], [-6.42, 1.27, 33.9], [-3.65, 1.13, 33.92], [-4.99, 2.42, 33.42], [-1.69, 3.73, 33.38], [-3.54, 3.51, 32.85], [-6.27, 3.71, 32.81], [-2.94, 0.04, 31.62], [-5.14, 1.61, 31.68], [-2.91, 2.43, 30.4], [-5.03, 4.05, 30.19], [-1.44, 3.58, 29.81], [-4.72, 2.21, 29.98], [-6.44, 2.02, 29.2], [-4.22, 0.53, 29.18], [-6.59, 4.75, 27.92]], "largest_force_eV_per_A": 0.02}, "notes_on_the_results": {"warnings": ["Alone, the slab of TeO₃ has states deep in its gap, as a face that isn't fully reconstructed does. Its bare levels, the dipole and the work may therefore be far from a real surface's, and so may the line-up where the crystals hardly bond."]}, "run_times": ["structure search with the learned potential PET-MAD and D3 (276 atoms): 991 s on 16 vCPUs (Intel Xeon).", "r²SCAN+rVV10 potentials and edges of a bulk crystal in our DFT code, 2 runs (6 to 8 atoms): 5 to 7 s each on 16 vCPUs (AMD EPYC, Intel Xeon).", "HSE06 band edges of a bulk crystal in our DFT code, 2 runs (6 to 8 atoms): 11 to 15 s each on 16 vCPUs (AMD EPYC).", "r²SCAN+rVV10 relaxation of a slab in our DFT code, 4 runs (84 to 276 atoms): 137 to 4,136 s each on 16 vCPUs (AMD EPYC, Intel Xeon).", "r²SCAN+rVV10 single point of a slab in our DFT code, 3 runs (84 to 276 atoms): 93 to 387 s each on 16 vCPUs (AMD EPYC, Intel Xeon)."]}